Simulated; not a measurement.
{"property": "segregation of a dopant, solute or vacancy to a planar fault", "host": "Ge", "host_structure": "diamond-cubic", "fault": "coherent twin boundary on (1 1 1)", "guest": "Al on a site of Ge, neutral, with its carrier, as in a heavily doped crystal", "series": ["Guests on sites of Ge at the coherent twin boundary on (1 1 1) in diamond-cubic Ge"], "definition": "A segregation energy is that of the cell with the guest at a site, less that with it at the reference, 7.8 Å from the fault's middle. A negative one means that the fault binds the guest. The record is for this charge alone, which needn't be the stable one. The dopant's carrier stays in the cell, at 1.8×10²⁰ per cm³, so a shallow one stands for a heavily doped crystal, and not for a lone neutral dopant.", "method": "r²SCAN in VASP 6.6.1, with plane waves and PAW, in a fixed periodic cell of 240 sites, in which the faults lie 16 Å apart and the guest 13.9 Å from its images. The learned potential PET-MAD, which knows no charge, relaxed 20 starts, with the guest or its neighbours pushed off each site. r²SCAN relaxed every atom, from each ideal site, shaken and without symmetry. It took the PAW files Ge and Al, and our own optimiser moved the atoms. Any Bader charges are critic2's, on VASP's grid, and any moments are within the PAW spheres. The plane waves had a cutoff of 350 eV, with Gaussian smearing of 0.05 eV, and energies are taken to zero width. It was relaxed on 3×3×1 k-points, and its energy is on 5×5×2. Each final structure was run with and without spin, on the coarser mesh, unless it had closed shells and a gap of over 0.4 eV, and the lower state kept. HSE06 and PBEsol repeated the main sites as single points on r²SCAN's structures, at 350 and 350 eV. The structures were scaled by 1.004 for PBEsol, which brings the pure host to that functional's own volume. HSE06 began from r²SCAN's spin, at the one k-point (¼, ¼, ¼) and with a coarser grid for the orbitals, and its energies add r²SCAN's change from those to its own mesh and grid. There is no spin–orbit coupling, and no vibration or temperature. Neighbours are listed out to 3.00 Å, or to 1.22 times the nearest one's distance if that is more. The clean fault's and the perfect crystal's values are from smaller cells, with their own meshes and cutoffs.", "known_errors": "No segregation energy has been checked against a measurement. Wider or longer cells moved ten guests' energies by 0.003 eV (3%) on average, and at most by 0.019. A search with about three times the starts, and harder shakes, changed one of 32 cases drawn at random by over 0.01 eV: an interstitial H, by 0.08. None of those guests had a lone pair. Any checks and tests that are quoted were made in another program, our DFT code, on like cells. On 33 cases in semiconductors, the two programs' segregation energies differed on average by 0.005 eV (2%) in r²SCAN and 0.004 (2%) in HSE06, and at most by 0.04 of 1.5 eV.", "doubts": ["Some of these results are doubtful; see the notes after them."], "segregation_energy_on_the_site_nearest_the_fault's_middle_eV": {"r2SCAN": -0.009, "HSE06": -0.012, "PBEsol": -0.004}, "agreement": "A method is within 0.01 of zero, so the sign is unsure. They span 0.008, or 96% of their mean size.", "sites": [{"height_ang": -1.24, "segregation_energy_eV": {"r2SCAN": -0.009, "HSE06": -0.012, "PBEsol": -0.004}, "r2SCAN": {"without_the_guest": {"stacking": "hexagonal", "neighbours_ang": "3 Ge at 2.460, 1 Ge at 2.479"}, "neighbours_ang": "3 Ge at 2.456, 1 Ge at 2.466", "move_off_the_site_ang": 0.01, "bader_charge_e": 1.8, "segregation_on_the_coarser_mesh_eV": -0.005}}, {"height_ang": -2.06, "segregation_energy_eV": {"r2SCAN": -0.007, "HSE06": -0.01, "PBEsol": -0.005}, "r2SCAN": {"without_the_guest": {"stacking": "cubic", "neighbours_ang": "4 Ge at 2.459"}, "neighbours_ang": "1 Ge at 2.450, 3 Ge at 2.457", "move_off_the_site_ang": 0.01, "bader_charge_e": 1.8, "segregation_on_the_coarser_mesh_eV": -0.004}}, {"height_ang": -4.52, "segregation_energy_eV": {"r2SCAN": -0.006}, "r2SCAN": {"without_the_guest": {"stacking": "cubic", "neighbours_ang": "4 Ge at 2.458"}, "neighbours_ang": "1 Ge at 2.447, 3 Ge at 2.452", "move_off_the_site_ang": 0.0, "bader_charge_e": 1.8, "segregation_on_the_coarser_mesh_eV": -0.005}}, {"height_ang": -5.33, "segregation_energy_eV": {"r2SCAN": -0.001}, "r2SCAN": {"without_the_guest": {"stacking": "cubic", "neighbours_ang": "4 Ge at 2.459"}, "neighbours_ang": "4 Ge at 2.452", "move_off_the_site_ang": 0.0, "bader_charge_e": 1.8, "segregation_on_the_coarser_mesh_eV": 0.0}}, {"height_ang": -7.79, "role": "the reference", "stands_at_eV": 0.0, "r2SCAN": {"without_the_guest": {"stacking": "cubic", "neighbours_ang": "4 Ge at 2.459"}, "neighbours_ang": "4 Ge at 2.452", "move_off_the_site_ang": 0.0, "bader_charge_e": 1.8}}], "relaxation_volume_at_the_reference_from_the_cell's_pressure_r2SCAN_ang3": 2.4, "clean_fault_r2SCAN": {"energy_mJ_per_m2": 33.8, "expansion_along_the_normal_ang": 0.009, "volume_for_each_site_ang3": 22.92}, "perfect_crystal_r2SCAN": {"space_group": "Fd-3m (227)", "unstrained_cell_to_which_the_indices_refer": {"a_ang": 5.68, "b_ang": 5.68, "c_ang": 5.68, "alpha": 90.0, "beta": 90.0, "gamma": 90.0}, "bulk_modulus_at_fixed_shape_and_sites_GPa": 73, "unstrained_gap_on_its_own_denser_mesh_eV": 0.37}, "structures_r2SCAN": {"about": "The atoms are those nearest the guest, in Å from it, with z along the fault's normal.", "cell_ang": [[12.049, -6.957, 0.0], [0.0, 13.913, 0.0], [0.0, 0.0, 32.812]], "at_a_height_of_-1.24_ang": ["Al 0.000 0.000 0.000", "Ge 2.001 1.155 -0.831", "Ge 0.000 -2.311 -0.831", "Ge -2.001 1.155 -0.832", "Ge 0.000 0.000 2.466", "Ge 1.991 -3.490 -0.022", "Ge 2.026 3.469 -0.022", "Ge 4.017 0.021 -0.022", "Ge -1.991 -3.490 -0.022", "Ge -4.018 0.021 -0.022", "Ge -2.027 3.469 -0.022", "Ge 2.025 1.170 -3.276", "Ge 0.000 -2.339 -3.276", "Ge -2.025 1.169 -3.275", "Ge 1.994 1.151 3.310", "Ge 0.000 -2.302 3.309", "Ge -1.994 1.151 3.310"], "at_the_reference": ["Al 0.000 0.000 0.000", "Ge 0.000 0.000 2.451", "Ge 2.003 1.156 -0.817", "Ge 0.000 -2.313 -0.817", "Ge -2.003 1.156 -0.818", "Ge -1.994 -1.151 3.289", "Ge 1.993 -1.151 3.289", "Ge 0.000 2.302 3.289", "Ge 2.026 1.170 -3.265", "Ge 0.000 -2.338 -3.265", "Ge -2.025 1.169 -3.265", "Ge 2.025 3.469 -0.014", "Ge 4.017 0.019 -0.014", "Ge -1.992 -3.489 -0.014", "Ge 1.992 -3.489 -0.014", "Ge -4.018 0.019 -0.014", "Ge -2.026 3.470 -0.014"]}, "notes_on_the_results": {"doubts": ["In HSE06 a structure had a closed gap at its one k-point."]}, "run_times": ["r²SCAN relaxation of the perfect crystal, in VASP (2 atoms): 169 s on 16 vCPUs (AMD EPYC).", "r²SCAN relaxation of a fault, with single points of it and of the perfect crystal, in VASP (20 atoms): 282 s on 32 vCPUs (AMD EPYC).", "a search of a guest's sites and forms on the learned potential PET-MAD (240 atoms): 95 s on 16 vCPUs (AMD EPYC).", "r²SCAN runs of the wide cell without a guest, in VASP, 2 runs (240 atoms): 2,444 to 7,865 s each on 32 vCPUs (AMD EPYC, Intel Xeon).", "r²SCAN relaxation and single point of a guest at one site, in VASP, 5 runs (240 atoms): 13,024 to 16,557 s each on 32 vCPUs (AMD EPYC, Intel Xeon).", "HSE06 single points on r²SCAN's structures, in VASP, 3 runs (240 atoms): 4,283 to 4,695 s each on 32 vCPUs (AMD EPYC).", "PBEsol search for the perfect crystal's volume, in VASP (2 atoms): 15 s on 16 vCPUs (AMD EPYC).", "PBEsol single points on r²SCAN's structures, in VASP, 3 runs (240 atoms): 7,152 to 7,988 s each on 32 vCPUs (AMD EPYC)."]}